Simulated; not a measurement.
{"formula": "Zr3PoCl7", "space_group": "P1", "property": "effective masses", "method": {"name": "r²SCAN+rVV10 without spin–orbit coupling or phonons, as the bare bands' conductivity masses, averaged over each edge's carriers at 300 K", "program": "The DFT code and BoltzTraP2 26.3.1"}, "notes": ["A carrier's mass is the harmonic mean over directions.", "The distance to the next band is the least at one k-point, among the states within 0.1 eV of the edge.", "Spin–orbit coupling on its heavy atoms can change the masses markedly.", "The moments are held in their order, which a real crystal may have lost at 300 K. Another order, even of nearly the same energy, can halve or double a heavy mass.", "Values are capped at 50 mₑ. A heavier mass is only rough, and the interpolation's noise can make it far too light.", "The remaining notes are on the crystal's structure and ground state.", "Nearly all the compounds of Po from which the hull is built are copies of like elements' compounds, so a missing competing phase is likelier than usual.", "Without a U, the gap in r²SCAN+rVV10 of a compound with moments on an open d shell can be several times too narrow.", "r²SCAN+rVV10 can choose the wrong magnetic order, or give one to a crystal that really has none."], "caution": "Some of these results are doubtful; see the notes after them.", "values": {"electron_mass_mₑ": 4.0, "electron_masses_by_direction_mₑ": {"at 14° from the normal to the ac plane": 2.3, "at 14° from c": 3.4, "normal to the bc plane": "over 50"}, "electron_mass_within_layers_mₑ": 2.7, "electron_density_of_states_mass_mₑ": 4.9, "effective_density_of_conduction_states_at_300_K_per_cm3": 2.7e+20, "distance_to_the_next_conduction_band_of_its_spin_eV": 0.12, "hole_mass_mₑ": "over 50", "hole_masses_by_direction_mₑ": {"at 15° from the normal to the ac plane": 37, "at 16° from c": "over 50", "at 4° from a": "over 50"}, "hole_mass_within_layers_mₑ": "over 50", "hole_density_of_states_mass_mₑ": 16, "effective_density_of_valence_states_at_300_K_per_cm3": 1.5e+21, "distance_to_the_next_valence_band_of_its_spin_eV": 0.05}, "structure": {"cell": {"a": 6.835, "b": 7.227, "c": 7.234, "alpha": 61.1, "beta": 88.53, "gamma": 88.69}, "sites": [["Zr", "1a", 0, 0, 0], ["Zr", "1a", 0.0004, 0.4542, 0.5444], ["Zr", "1a", 0.9914, 0.444, 0.9912], ["Po", "1a", 0.3264, 0.2872, 0.8289], ["Cl", "1a", 0.1876, 0.801, 0.3448], ["Cl", "1a", 0.1904, 0.3072, 0.3296], ["Cl", "1a", 0.1898, 0.7844, 0.8539], ["Cl", "1a", 0.7611, 0.1359, 0.1802], ["Cl", "1a", 0.7638, 0.6344, 0.6821], ["Cl", "1a", 0.7839, 0.6366, 0.1829], ["Cl", "1a", 0.789, 0.1299, 0.6764]], "relaxed_in": "r²SCAN+rVV10", "starting_structure": "a guess, made by putting other elements into another crystal's structure, with its cell estimated from like compounds, by learned potentials and a fit to DFT's volumes"}, "ground_state": {"method": "r²SCAN+rVV10", "program": "dft", "energy_above_hull_meV_per_atom": 14, "magnetic_order": "antiferromagnetic"}, "notes_on_the_results": {"notes": ["Electrons: 2.32 mₑ at 14° from the normal to the ac plane, 3.35 at 14° from c and 86 normal to the bc plane, with a harmonic mean of 4.05. Within the layers the mass runs from 2.32 mₑ at 14° from the normal to the ac plane to 3.35 at 14° from c, with a harmonic mean of 2.74. Their density-of-states mass, with all bands and valleys, is 4.88 mₑ. At the edge's own wavevector, the next band of its spin lies 0.34 eV higher. Among the states within 0.1 eV of the edge, that vertical distance falls to about 0.12 eV.", "Holes: 37.1 mₑ at 15° from the normal to the ac plane, 80 at 16° from c and 280 at 4° from a, with a harmonic mean of 70. Within the layers the mass runs from 37.1 mₑ at 15° from the normal to the ac plane to 81 at 15° from c, with a harmonic mean of 51, or 42.6 with the heavier counted as 50. Their density-of-states mass, with all bands and valleys, is 15.5 mₑ. At the edge's own wavevector, the next band of its spin lies 0.09 eV lower. Among the states within 0.1 eV of the edge, that vertical distance falls to about 0.05 eV.", "The gap of these bands, 0.66 eV, is well under HSE06's, 1.17, so their edges may be other states than the real ones, or have other shapes.", "The magnetic cell is twice as large as the crystal's primitive cell. That folds the bands, so the next band can be the same one, brought from another wavevector.", "The remaining notes are on the crystal's structure and ground state.", "The crystal's structure is within 0.1 Å of space group Cm.", "The crystal's relaxation began in space group P3m1 with 11 atoms in the primitive cell, and didn't keep that symmetry."], "on_the_method": {"known_error": "We have no test on magnets or on bands as narrow as its electrons' and holes', whose masses depend strongly on the functional, and whose real carriers often hop as small polarons."}}, "run_times": {"this_property": ["r²SCAN+rVV10 single point with band energies, 6 runs (22 atoms, 72 k-points, spin-polarised): from 3.3 min (bands at 50 k-points) to 10 min (bands at 320 k-points) on 16 vCPUs, summing to 41 min.", "BoltzTraP2, band interpolation and Boltzmann transport (22 atoms, 12 bands, 244 irreducible k-points): 4 s on 4 vCPUs (AMD EPYC).", "Together these used 11 vCPU-hours."]}}